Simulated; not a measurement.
{"series": "Wet etching by H₂O₂ with HF, as an oxidant, with 3 further water molecules: M–H with three M′H₃ groups", "what_changes": "the elements M and M′", "about": "These values are gathered from the members' own records, and the series may have further members that aren't given here. A pair of members is compared in the methods that have both. The methods disagree on it if two put it in opposite orders, each by more than any stated margin, and it's otherwise too close to tell if one is within that margin. Signs are counted likewise. A percentage is null where the mean size is within the margin. Agreement between methods doesn't show that they're right.", "quantities": [{"quantity": "the free-energy barrier at 25 °C, in kJ/mol, as the largest rise from the separate reactants, their complex or an intermediate", "methods_and_checks": ["Each cluster is a free molecule, whose name gives the bond that breaks after a dash, or as atoms 1 and 2 of its SMILES, and one step's rate isn't a film's etch rate. The functionals' values are def2-TZVPD single points by PySCF 2.15.1, in SMD water unless another continuum is named, on B3LYP-D4's structures, which a learned potential proposed, and with B3LYP-D4's vibrations. Any CCSD(T) is Psi4 1.11's DLPNO, with MP2's correction to the basis limit and ωB97M-V's solvation. The separate reactants are the cluster alone, and the etchant with its waters, each at 1 mol/L but for water, which is pure. Every method's barrier is along the path whose top is the lowest found by ωB97M-V, though it may start from a minimum beside that path, and every method's highest free energy is on that same path, which needn't be the lowest by the other methods. These calculations missed their check against measurements. ωB97M-V's barriers are 13 kJ/mol (17%) off on average for molecules in water, and order 49 of 53 clearly different pairs rightly, but its differences are about as far off as the measured ones are large. Against films' etch rates it's 27 kJ/mol (30%) off for Si, Ge and their compounds, and 44 (54%) too low for metals' oxides. It orders only 24 of 35 clear pairs of films rightly, and wrongly makes nitride faster than silica in dilute HF, and Ge slower than Si in H₂O₂.", "In our oxidations by peroxides, ωB97M-V is on average 14 kJ/mol (about 12% of the barrier) above CCSD(T) at 100 highest saddles whose O–O is over 1.7 Å, by up to 49, but on average level with it at 292 shorter ones. So a barrier with a long O–O is probably too high, and its choice between two mechanisms with unlike O–O lengths is unreliable.", "The products' complex is the lowest oxidised form that was found, which may lie further steps beyond the last saddle.", "The etchant's parts start together, and the cost of bringing them together from a dilute bath is left out."], "members": [{"member": "Si(SiH₃)₃–H", "note": "Oxidation in one step. Its zero leaves out the coming together of HF and H₂O₂ from a dilute bath, whose free energy is +10 kJ/mol by ωB97M-V at 1 mol/L, from three waters round each. Its record lists a doubt.", "ωB97M-V": 146.0, "PBE0-D3(BJ)": 131.3, "LC-ωPBE-D3(BJ)": 164.2, "ωB97M-V in C-PCM": 152.8}, {"member": "Si(GeH₃)₃–H", "note": "Oxidation in one step. Its zero leaves out the coming together of HF and H₂O₂ from a dilute bath, whose free energy is +10 kJ/mol by ωB97M-V at 1 mol/L, from three waters round each.", "ωB97M-V": 145.1, "PBE0-D3(BJ)": 131.7, "r²SCAN-D4": 103.0, "LC-ωPBE-D3(BJ)": 164.6, "ωB97M-V in C-PCM": 149.1}, {"member": "Ge(SiH₃)₃–H", "note": "Oxidation in one step. Its zero leaves out the coming together of HF and H₂O₂ from a dilute bath, whose free energy is +10 kJ/mol by ωB97M-V at 1 mol/L, from three waters round each. Its record lists a doubt.", "ωB97M-V": 146.5, "PBE0-D3(BJ)": 114.5, "r²SCAN-D4": 78.7, "LC-ωPBE-D3(BJ)": 165.0, "ωB97M-V in C-PCM": 154.2}, {"member": "Ge(GeH₃)₃–H", "note": "Oxidation in one step. Its zero leaves out the coming together of HF and H₂O₂ from a dilute bath, whose free energy is +10 kJ/mol by ωB97M-V at 1 mol/L, from three waters round each. Its record lists a doubt.", "ωB97M-V": 139.7, "PBE0-D3(BJ)": 108.6, "r²SCAN-D4": 74.0, "LC-ωPBE-D3(BJ)": 157.4, "ωB97M-V in C-PCM": 155.9}]}, {"quantity": "the path's highest free energy above the separate reactants at 25 °C, in kJ/mol", "methods_and_checks": ["Each cluster is a free molecule, whose name gives the bond that breaks after a dash, or as atoms 1 and 2 of its SMILES, and one step's rate isn't a film's etch rate. The functionals' values are def2-TZVPD single points by PySCF 2.15.1, in SMD water unless another continuum is named, on B3LYP-D4's structures, which a learned potential proposed, and with B3LYP-D4's vibrations. Any CCSD(T) is Psi4 1.11's DLPNO, with MP2's correction to the basis limit and ωB97M-V's solvation. The separate reactants are the cluster alone, and the etchant with its waters, each at 1 mol/L but for water, which is pure. Every method's barrier is along the path whose top is the lowest found by ωB97M-V, though it may start from a minimum beside that path, and every method's highest free energy is on that same path, which needn't be the lowest by the other methods. These calculations missed their check against measurements. ωB97M-V's barriers are 13 kJ/mol (17%) off on average for molecules in water, and order 49 of 53 clearly different pairs rightly, but its differences are about as far off as the measured ones are large. Against films' etch rates it's 27 kJ/mol (30%) off for Si, Ge and their compounds, and 44 (54%) too low for metals' oxides. It orders only 24 of 35 clear pairs of films rightly, and wrongly makes nitride faster than silica in dilute HF, and Ge slower than Si in H₂O₂.", "In our oxidations by peroxides, ωB97M-V is on average 14 kJ/mol (about 12% of the barrier) above CCSD(T) at 100 highest saddles whose O–O is over 1.7 Å, by up to 49, but on average level with it at 292 shorter ones. So a barrier with a long O–O is probably too high, and its choice between two mechanisms with unlike O–O lengths is unreliable.", "The products' complex is the lowest oxidised form that was found, which may lie further steps beyond the last saddle.", "The etchant's parts start together, and the cost of bringing them together from a dilute bath is left out."], "members": [{"member": "Si(SiH₃)₃–H", "ωB97M-V": 146.0, "PBE0-D3(BJ)": 131.3, "LC-ωPBE-D3(BJ)": 164.2, "ωB97M-V in C-PCM": 152.8}, {"member": "Si(GeH₃)₃–H", "ωB97M-V": 145.1, "PBE0-D3(BJ)": 131.7, "r²SCAN-D4": 103.0, "LC-ωPBE-D3(BJ)": 164.6, "ωB97M-V in C-PCM": 149.1}, {"member": "Ge(SiH₃)₃–H", "ωB97M-V": 146.5, "PBE0-D3(BJ)": 114.5, "r²SCAN-D4": 78.7, "LC-ωPBE-D3(BJ)": 165.0, "ωB97M-V in C-PCM": 154.2}, {"member": "Ge(GeH₃)₃–H", "ωB97M-V": 139.7, "PBE0-D3(BJ)": 108.6, "r²SCAN-D4": 74.0, "LC-ωPBE-D3(BJ)": 157.4, "ωB97M-V in C-PCM": 155.9}]}]}